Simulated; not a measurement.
{"series": "Hf in place of Nb at the dislocations of Nb", "what_changes": "the dislocation", "about": "These values are gathered from the members' own records, and the series may have further members that aren't given here. A pair of members is compared in the methods that have both. The methods disagree on it if two put it in opposite orders, each by more than any stated margin, and it's otherwise too close to tell if one is within that margin. Signs are counted likewise. A percentage is null where the mean size is within the margin. Agreement between methods doesn't show that they're right.", "quantities": [{"quantity": "the binding energy at the best place found, in eV (positive for attraction)", "methods_and_checks": ["Plane-wave PAW DFT, on periodic arrays of dislocations 1 to 4 nm apart. PBEsol relaxed the structures, or RPBE those of Fe, Co and Ni, and the other methods are single points. This kind of calculation narrowly missed its check against measurements. r²SCAN gave 9 of 13 bindings within a factor of 1.5 (median error 18%), while H in Al, N in Fe, O in Ta and Ag in Al were 36 to 70% too weak. Differences between like cases had 13 of 16 signs right, but a median error of 53%, where 50% was allowed. That covers only the hosts Al, Fe, Ni, Cu, Ag, Ta and W."], "members": [{"member": "1/2⟨111⟩ edge dislocation", "PBEsol": 0.46, "r²SCAN": 0.45, "RPBE": 0.46}, {"member": "1/2⟨111⟩ screw dislocation", "PBEsol": 0.18, "r²SCAN": 0.14, "RPBE": 0.15}, {"member": "1/2⟨111⟩ 71° mixed dislocation", "PBEsol": 0.37, "r²SCAN": 0.35, "RPBE": 0.36}], "agreement": {"margin": 0.03, "all methods": {"on_each_member's_sign": {"agree": 3, "disagree": 0}, "on_each_pair's_order": {"agree": 3, "disagree": 0}}, "r²SCAN against PBEsol": {"on_each_member's_sign": {"agree": 3, "disagree": 0}, "on_each_pair's_order": {"agree": 3, "disagree": 0}, "mean_difference": -0.0233, "mean_absolute_difference_as_percent_of_the_mean_size": 6.9, "mean_absolute_difference_in_changes_between_members_as_percent_of_their_mean_size": 10.7}, "RPBE against PBEsol": {"on_each_member's_sign": {"agree": 3, "disagree": 0}, "on_each_pair's_order": {"agree": 3, "disagree": 0}, "mean_difference": -0.0133, "mean_absolute_difference_as_percent_of_the_mean_size": 4.0, "mean_absolute_difference_in_changes_between_members_as_percent_of_their_mean_size": 10.7}}}]}